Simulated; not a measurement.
{"series": "Diffusion of the Ni vacancy along interfaces of NiSi (MnP type)", "what_changes": "the liner or cap", "about": "These values are gathered from the members' own records, and the series may have further members that aren't given here. A pair of members is compared in the methods that have both. The methods disagree on it if two put it in opposite orders, each by more than any stated margin, and it's otherwise too close to tell if one is within that margin. Signs are counted likewise. A percentage is null where the mean size is within the margin. Agreement between methods doesn't show that they're right.", "quantities": [{"quantity": "migration barrier in the easiest direction, in eV", "methods_and_checks": [{"for": ["coincidence interface of Pnma NiSi(010) with Ta-terminated WC-type TaN(0001)"], "about": "r²SCAN forms and saddles in the DFT code, from a learned potential's search, with the other methods as single points on those structures, scaled to their own lattices. They're at 0 K, with one defect in a small periodic cell. Each migration barrier counts from the lowest state in its own cell, so an interface that binds the mover can have a higher one than the crystal and still carry more. A migration barrier leaves out the cost of forming the defect. Antisites weren't sought beside a guest, while one of the host's own defects stands for any small group that was found with that atom less or more. Guests weren't tried inside the liner or cap. This sort missed its lab check, of activation energies along wires' interfaces. Differences between liners or caps were off by 0.39 eV, or 128% of their measured size. Real liners and caps are often amorphous, and ours are crystals."}, {"for": ["coincidence interface of Pnma NiSi(010) with two sheets of graphene"], "about": "r²SCAN+rVV10 forms and saddles in the DFT code, from a learned potential's search, with the other methods as single points on those structures, scaled to their own lattices. They're at 0 K, with one defect in a small periodic cell. Each migration barrier counts from the lowest state in its own cell, so an interface that binds the mover can have a higher one than the crystal and still carry more. A migration barrier leaves out the cost of forming the defect. Antisites weren't sought beside a guest, while one of the host's own defects stands for any small group that was found with that atom less or more. Guests weren't tried inside the liner or cap. This sort missed its lab check, of activation energies along wires' interfaces. Differences between liners or caps were off by 0.39 eV, or 128% of their measured size. Real liners and caps are often amorphous, and ours are crystals."}], "members": [{"member": "coincidence interface of Pnma NiSi(010) with Ta-terminated WC-type TaN(0001)", "note": "The clean interface already has Si near a site of the crystal's Ni (1.1 Å from the plane). Sites here are named by their atoms in the clean cell. So a guest or vacancy in such an atom's place is really on the other sublattice, and its binding includes that antisite's removal, while the other element in its place restores the crystal's order.", "r²SCAN": 1.63, "PBEsol": 1.61, "RPBE": 1.38}, {"member": "coincidence interface of Pnma NiSi(010) with two sheets of graphene", "note": "For the Ni vacancy, at the interface: in this narrow cell it can travel through its periodic image, by a closed row of displaced atoms or by leaving a part of itself behind, which is no lone defect's route. Such forms, and the hops whose proposed paths do so, were set aside. ", "r²SCAN+rVV10": 1.23, "rev-vdW-DF2": 1.22, "RPBE+D4": 1.21}]}, {"quantity": "segregation energy of the lowest state, in eV (negative where it's bound)", "methods_and_checks": [{"for": ["coincidence interface of Pnma NiSi(010) with Ta-terminated WC-type TaN(0001)"], "about": "r²SCAN forms and saddles in the DFT code, from a learned potential's search, with the other methods as single points on those structures, scaled to their own lattices. They're at 0 K, with one defect in a small periodic cell. Each migration barrier counts from the lowest state in its own cell, so an interface that binds the mover can have a higher one than the crystal and still carry more. A migration barrier leaves out the cost of forming the defect. Antisites weren't sought beside a guest, while one of the host's own defects stands for any small group that was found with that atom less or more. Guests weren't tried inside the liner or cap. This sort missed its lab check, of activation energies along wires' interfaces. Differences between liners or caps were off by 0.39 eV, or 128% of their measured size. Real liners and caps are often amorphous, and ours are crystals. "}, {"for": ["coincidence interface of Pnma NiSi(010) with two sheets of graphene"], "about": "r²SCAN+rVV10 forms and saddles in the DFT code, from a learned potential's search, with the other methods as single points on those structures, scaled to their own lattices. They're at 0 K, with one defect in a small periodic cell. Each migration barrier counts from the lowest state in its own cell, so an interface that binds the mover can have a higher one than the crystal and still carry more. A migration barrier leaves out the cost of forming the defect. Antisites weren't sought beside a guest, while one of the host's own defects stands for any small group that was found with that atom less or more. Guests weren't tried inside the liner or cap. This sort missed its lab check, of activation energies along wires' interfaces. Differences between liners or caps were off by 0.39 eV, or 128% of their measured size. Real liners and caps are often amorphous, and ours are crystals. "}], "members": [{"member": "coincidence interface of Pnma NiSi(010) with Ta-terminated WC-type TaN(0001)", "note": "The clean interface already has Si near a site of the crystal's Ni (1.1 Å from the plane). Sites here are named by their atoms in the clean cell. So a guest or vacancy in such an atom's place is really on the other sublattice, and its binding includes that antisite's removal, while the other element in its place restores the crystal's order.", "r²SCAN": -1.1, "PBEsol": -1.03, "RPBE": -0.95}, {"member": "coincidence interface of Pnma NiSi(010) with two sheets of graphene", "note": "For the Ni vacancy, at the interface: in this narrow cell it can travel through its periodic image, by a closed row of displaced atoms or by leaving a part of itself behind, which is no lone defect's route. Such forms, and the hops whose proposed paths do so, were set aside. ", "r²SCAN+rVV10": -1.46, "rev-vdW-DF2": -1.34, "RPBE+D4": -1.57}]}, {"quantity": "migration barrier in the easiest direction less the perfect crystal's, in eV", "methods_and_checks": [{"for": ["coincidence interface of Pnma NiSi(010) with Ta-terminated WC-type TaN(0001)"], "about": "r²SCAN forms and saddles in the DFT code, from a learned potential's search, with the other methods as single points on those structures, scaled to their own lattices. They're at 0 K, with one defect in a small periodic cell. Each migration barrier counts from the lowest state in its own cell, so an interface that binds the mover can have a higher one than the crystal and still carry more. A migration barrier leaves out the cost of forming the defect. Antisites weren't sought beside a guest, while one of the host's own defects stands for any small group that was found with that atom less or more. Guests weren't tried inside the liner or cap. This sort missed its lab check, of activation energies along wires' interfaces. Differences between liners or caps were off by 0.39 eV, or 128% of their measured size. Real liners and caps are often amorphous, and ours are crystals."}, {"for": ["coincidence interface of Pnma NiSi(010) with two sheets of graphene"], "about": "r²SCAN+rVV10 forms and saddles in the DFT code, from a learned potential's search, with the other methods as single points on those structures, scaled to their own lattices. They're at 0 K, with one defect in a small periodic cell. Each migration barrier counts from the lowest state in its own cell, so an interface that binds the mover can have a higher one than the crystal and still carry more. A migration barrier leaves out the cost of forming the defect. Antisites weren't sought beside a guest, while one of the host's own defects stands for any small group that was found with that atom less or more. Guests weren't tried inside the liner or cap. This sort missed its lab check, of activation energies along wires' interfaces. Differences between liners or caps were off by 0.39 eV, or 128% of their measured size. Real liners and caps are often amorphous, and ours are crystals."}], "members": [{"member": "coincidence interface of Pnma NiSi(010) with Ta-terminated WC-type TaN(0001)", "note": "The clean interface already has Si near a site of the crystal's Ni (1.1 Å from the plane). Sites here are named by their atoms in the clean cell. So a guest or vacancy in such an atom's place is really on the other sublattice, and its binding includes that antisite's removal, while the other element in its place restores the crystal's order.", "r²SCAN": -0.48, "PBEsol": -0.4, "RPBE": -0.44}, {"member": "coincidence interface of Pnma NiSi(010) with two sheets of graphene", "note": "For the Ni vacancy, at the interface: in this narrow cell it can travel through its periodic image, by a closed row of displaced atoms or by leaving a part of itself behind, which is no lone defect's route. Such forms, and the hops whose proposed paths do so, were set aside. ", "r²SCAN+rVV10": -0.91, "rev-vdW-DF2": -0.69, "RPBE+D4": -0.71}]}, {"quantity": "activation energy of that mover's dilute flux in the easiest direction less the perfect crystal's, in eV (with the segregation energy counted)", "methods_and_checks": [{"for": ["coincidence interface of Pnma NiSi(010) with Ta-terminated WC-type TaN(0001)"], "about": "r²SCAN forms and saddles in the DFT code, from a learned potential's search, with the other methods as single points on those structures, scaled to their own lattices. They're at 0 K, with one defect in a small periodic cell. Each migration barrier counts from the lowest state in its own cell, so an interface that binds the mover can have a higher one than the crystal and still carry more. A migration barrier leaves out the cost of forming the defect. Antisites weren't sought beside a guest, while one of the host's own defects stands for any small group that was found with that atom less or more. Guests weren't tried inside the liner or cap. This sort missed its lab check, of activation energies along wires' interfaces. Differences between liners or caps were off by 0.39 eV, or 128% of their measured size. Real liners and caps are often amorphous, and ours are crystals. "}, {"for": ["coincidence interface of Pnma NiSi(010) with two sheets of graphene"], "about": "r²SCAN+rVV10 forms and saddles in the DFT code, from a learned potential's search, with the other methods as single points on those structures, scaled to their own lattices. They're at 0 K, with one defect in a small periodic cell. Each migration barrier counts from the lowest state in its own cell, so an interface that binds the mover can have a higher one than the crystal and still carry more. A migration barrier leaves out the cost of forming the defect. Antisites weren't sought beside a guest, while one of the host's own defects stands for any small group that was found with that atom less or more. Guests weren't tried inside the liner or cap. This sort missed its lab check, of activation energies along wires' interfaces. Differences between liners or caps were off by 0.39 eV, or 128% of their measured size. Real liners and caps are often amorphous, and ours are crystals. "}], "members": [{"member": "coincidence interface of Pnma NiSi(010) with Ta-terminated WC-type TaN(0001)", "note": "The clean interface already has Si near a site of the crystal's Ni (1.1 Å from the plane). Sites here are named by their atoms in the clean cell. So a guest or vacancy in such an atom's place is really on the other sublattice, and its binding includes that antisite's removal, while the other element in its place restores the crystal's order.", "r²SCAN": -1.58, "PBEsol": -1.44, "RPBE": -1.39}, {"member": "coincidence interface of Pnma NiSi(010) with two sheets of graphene", "note": "For the Ni vacancy, at the interface: in this narrow cell it can travel through its periodic image, by a closed row of displaced atoms or by leaving a part of itself behind, which is no lone defect's route. Such forms, and the hops whose proposed paths do so, were set aside. ", "r²SCAN+rVV10": -2.37, "rev-vdW-DF2": -2.04, "RPBE+D4": -2.27}]}]}